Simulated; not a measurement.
{"title": "Mg(C₅H₅)₂(g) → MgC₅H₅* + C₅H₅*, at two bonded surface atoms (bare Al and bare N) on AlN(11-20)", "sort": "dissociative adsorption", "series": [{"series": "dissociative adsorption, as the reaction changes (crystal: AlN; face: (11-20); cover of the other sites: none; at two bonded surface atoms (bare Al and bare N))", "what_changes": "the reaction", "here": "Mg(C₅H₅)₂(g) → MgC₅H₅* + C₅H₅*"}, {"series": "dissociative adsorption, as the crystal changes (reaction: Mg(C₅H₅)₂(g) → MgC₅H₅* + C₅H₅*; face: (11-20); cover of the other sites: none; site: two bonded surface atoms)", "what_changes": "the crystal", "here": "AlN, at two bonded surface atoms (bare Al and bare N)"}, {"series": "dissociative adsorption, as the face changes (reaction: Mg(C₅H₅)₂(g) → MgC₅H₅* + C₅H₅*; crystal: AlN; cover of the other sites: none; at two bonded surface atoms (bare Al and bare N))", "what_changes": "the face", "here": "(11-20)"}, {"series": "dissociative adsorption, as the site changes (reaction: Mg(C₅H₅)₂(g) → MgC₅H₅* + C₅H₅*; crystal: AlN; face: (11-20); cover of the other sites: none)", "what_changes": "the site", "here": "at two bonded surface atoms (bare Al and bare N)"}], "method": "The structures were to be converged with r²SCAN+rVV10 on a slab, in the DFT code, after any search for them with a learned potential.", "no_result": "The search hadn't ended after 540 DFT calculations. Nor did the potential find a product that holds together.", "run_times": ["relaxations with the learned potential PET-MAD and D3(BJ) (96 atoms): 39 s on 8 vCPUs (AMD EPYC).", "search for the step's paths with the learned potential PET-MAD and D3(BJ) (117 atoms): 5,997 s on 16 vCPUs (Intel Xeon).", "r²SCAN+rVV10 relaxation, with the learned potential PET-MAD choosing the steps, 4 runs (96 to 117 atoms): 40 to 75 s each on 16 vCPUs (AMD EPYC, Intel Xeon).", "r²SCAN+rVV10 single point, with a search for lower electronic states, 4 runs (96 to 117 atoms): 72 to 143 s each on 16 vCPUs (AMD EPYC).", "r²SCAN+rVV10 relaxation of a molecule in the DFT code, with the learned potential PET-MAD choosing the steps (21 atoms): 46 s on 8 vCPUs (AMD EPYC).", "r²SCAN+rVV10 single point of a molecule in the DFT code, with a search for lower electronic states (21 atoms): 45 s on 8 vCPUs (AMD EPYC).", "r²SCAN+rVV10 search for saddles and their ends in the DFT code, with the learned potential PET-MAD choosing the steps (117 atoms): 7,979 s on 16 vCPUs (AMD EPYC).", "search for the lowest product with the learned potential PET-MAD and D3(BJ) (117 atoms): 333 s on 16 vCPUs (AMD EPYC)."]}